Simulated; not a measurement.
{"series": "Wet etching by OH⁻, with 3 further water molecules: Si(OH)₃ bound to a glass's dopant through O", "what_changes": "the group that leaves", "about": "These values are gathered from the members' own records, and the series may have further members that aren't given here. A pair of members is compared in the methods that have both. The methods disagree on it if two put it in opposite orders, each by more than any stated margin, and it's otherwise too close to tell if one is within that margin. Signs are counted likewise. A percentage is null where the mean size is within the margin. Agreement between methods doesn't show that they're right.", "quantities": [{"quantity": "the free-energy barrier at 25 °C, in kJ/mol, as the largest rise from the separate reactants, their complex or an intermediate", "methods_and_checks": ["Each cluster is a free molecule, whose name gives the bond that breaks after a dash, or as atoms 1 and 2 of its SMILES, and one step's rate isn't a film's etch rate. The functionals' values are def2-TZVPD single points by PySCF 2.15.1, in SMD water unless another continuum is named, on B3LYP-D4's structures, which a learned potential proposed, and with B3LYP-D4's vibrations. Any CCSD(T) is Psi4 1.11's DLPNO, with MP2's correction to the basis limit and ωB97M-V's solvation. The separate reactants are the cluster alone, and the etchant with its waters, each at 1 mol/L but for water, which is pure. Every method's barrier is along the path whose top is the lowest found by ωB97M-V, though it may start from a minimum beside that path, and every method's highest free energy is on that same path, which needn't be the lowest by the other methods. These calculations missed their check against measurements. ωB97M-V's barriers are 13 kJ/mol (17%) off on average for molecules in water, and order 49 of 53 clearly different pairs rightly, but its differences are about as far off as the measured ones are large. Against films' etch rates it's 27 kJ/mol (30%) off for Si, Ge and their compounds, and 44 (54%) too low for metals' oxides. It orders only 24 of 35 clear pairs of films rightly, and wrongly makes nitride faster than silica in dilute HF, and Ge slower than Si in H₂O₂.", "Water's own path also runs in such a bath, so a barrier above water's doesn't mean that this etchant slows the step."], "members": [{"member": "Si(OH)₃–OB(OH)₂", "note": "Associative.", "ωB97M-V": 56.6, "PBE0-D3(BJ)": 60.1, "r²SCAN-D4": 57.0, "LC-ωPBE-D3(BJ)": 56.5, "CCSD(T)": 59.7, "ωB97M-V in C-PCM": 59.5}, {"member": "Si(OH)₃–OB(OH)₃⁻", "note": "Associative. Its record lists a doubt.", "ωB97M-V": 59.9, "PBE0-D3(BJ)": 69.3, "r²SCAN-D4": 63.9, "LC-ωPBE-D3(BJ)": 69.6, "ωB97M-V in C-PCM": 58.4}, {"member": "Si(OH)₃–OPO(OH)₂", "note": "Associative.", "ωB97M-V": 49.6, "PBE0-D3(BJ)": 49.7, "r²SCAN-D4": 46.5, "LC-ωPBE-D3(BJ)": 45.2, "ωB97M-V in C-PCM": 45.1}, {"member": "Si(OH)₃–OAs(OH)₂", "note": "Associative.", "ωB97M-V": 40.8, "PBE0-D3(BJ)": 45.4, "r²SCAN-D4": 42.3, "LC-ωPBE-D3(BJ)": 38.6, "ωB97M-V in C-PCM": 42.4}, {"member": "Si(OH)₃–OGe(OH)₃", "note": "Associative.", "ωB97M-V": 48.3, "PBE0-D3(BJ)": 52.9, "r²SCAN-D4": 49.0, "LC-ωPBE-D3(BJ)": 47.2, "ωB97M-V in C-PCM": 50.8}, {"member": "Si(OH)₃–OSO₂OH", "note": "Associative.", "ωB97M-V": 39.8, "PBE0-D3(BJ)": 44.4, "r²SCAN-D4": 40.5, "LC-ωPBE-D3(BJ)": 39.6, "ωB97M-V in C-PCM": 49.2}], "agreement": {"margin": 4.0, "all methods": {"on_each_member's_sign": {"agree": 6, "disagree": 0}, "on_each_pair's_order": {"agree": 9, "disagree": 1, "too_close_to_tell": 5}}, "PBE0-D3(BJ) against ωB97M-V": {"on_each_member's_sign": {"agree": 6, "disagree": 0}, "on_each_pair's_order": {"agree": 12, "disagree": 0, "too_close_to_tell": 3}, "mean_difference": 4.47, "mean_absolute_difference_as_percent_of_the_mean_size": 9.1, "mean_absolute_difference_in_changes_between_members_as_percent_of_their_mean_size": 33.4}, "r²SCAN-D4 against ωB97M-V": {"on_each_member's_sign": {"agree": 6, "disagree": 0}, "on_each_pair's_order": {"agree": 12, "disagree": 0, "too_close_to_tell": 3}, "mean_difference": 0.7, "mean_absolute_difference_as_percent_of_the_mean_size": 3.5, "mean_absolute_difference_in_changes_between_members_as_percent_of_their_mean_size": 26.0}, "LC-ωPBE-D3(BJ) against ωB97M-V": {"on_each_member's_sign": {"agree": 6, "disagree": 0}, "on_each_pair's_order": {"agree": 12, "disagree": 0, "too_close_to_tell": 3}, "mean_difference": 0.283, "mean_absolute_difference_as_percent_of_the_mean_size": 6.0, "mean_absolute_difference_in_changes_between_members_as_percent_of_their_mean_size": 52.1}, "ωB97M-V in C-PCM against ωB97M-V": {"on_each_member's_sign": {"agree": 6, "disagree": 0}, "on_each_pair's_order": {"agree": 9, "disagree": 1, "too_close_to_tell": 5}, "mean_difference": 1.73, "mean_absolute_difference_as_percent_of_the_mean_size": 7.6, "mean_absolute_difference_in_changes_between_members_as_percent_of_their_mean_size": 56.0}}}, {"quantity": "the path's highest free energy above the separate reactants at 25 °C, in kJ/mol", "methods_and_checks": ["Each cluster is a free molecule, whose name gives the bond that breaks after a dash, or as atoms 1 and 2 of its SMILES, and one step's rate isn't a film's etch rate. The functionals' values are def2-TZVPD single points by PySCF 2.15.1, in SMD water unless another continuum is named, on B3LYP-D4's structures, which a learned potential proposed, and with B3LYP-D4's vibrations. Any CCSD(T) is Psi4 1.11's DLPNO, with MP2's correction to the basis limit and ωB97M-V's solvation. The separate reactants are the cluster alone, and the etchant with its waters, each at 1 mol/L but for water, which is pure. Every method's barrier is along the path whose top is the lowest found by ωB97M-V, though it may start from a minimum beside that path, and every method's highest free energy is on that same path, which needn't be the lowest by the other methods. These calculations missed their check against measurements. ωB97M-V's barriers are 13 kJ/mol (17%) off on average for molecules in water, and order 49 of 53 clearly different pairs rightly, but its differences are about as far off as the measured ones are large. Against films' etch rates it's 27 kJ/mol (30%) off for Si, Ge and their compounds, and 44 (54%) too low for metals' oxides. It orders only 24 of 35 clear pairs of films rightly, and wrongly makes nitride faster than silica in dilute HF, and Ge slower than Si in H₂O₂.", "Water's own path also runs in such a bath, so a barrier above water's doesn't mean that this etchant slows the step."], "members": [{"member": "Si(OH)₃–OB(OH)₂", "ωB97M-V": 29.9, "PBE0-D3(BJ)": 28.7, "r²SCAN-D4": 23.4, "LC-ωPBE-D3(BJ)": 33.8, "CCSD(T)": 32.4, "ωB97M-V in C-PCM": 25.3}, {"member": "Si(OH)₃–OB(OH)₃⁻", "ωB97M-V": 57.3, "PBE0-D3(BJ)": 65.8, "r²SCAN-D4": 55.2, "LC-ωPBE-D3(BJ)": 69.6, "ωB97M-V in C-PCM": 55.4}, {"member": "Si(OH)₃–OPO(OH)₂", "ωB97M-V": -45.3, "PBE0-D3(BJ)": -48.4, "r²SCAN-D4": -52.7, "LC-ωPBE-D3(BJ)": -44.7, "ωB97M-V in C-PCM": -52.7}, {"member": "Si(OH)₃–OAs(OH)₂", "ωB97M-V": 25.6, "PBE0-D3(BJ)": 22.8, "r²SCAN-D4": 14.8, "LC-ωPBE-D3(BJ)": 26.1, "ωB97M-V in C-PCM": 8.5}, {"member": "Si(OH)₃–OGe(OH)₃", "ωB97M-V": 22.7, "PBE0-D3(BJ)": 22.5, "r²SCAN-D4": 12.2, "LC-ωPBE-D3(BJ)": 27.9, "ωB97M-V in C-PCM": 18.0}, {"member": "Si(OH)₃–OSO₂OH", "ωB97M-V": -98.2, "PBE0-D3(BJ)": -95.3, "r²SCAN-D4": -97.1, "LC-ωPBE-D3(BJ)": -94.5, "ωB97M-V in C-PCM": -93.4}], "agreement": {"margin": 4.0, "all methods": {"on_each_member's_sign": {"agree": 6, "disagree": 0}, "on_each_pair's_order": {"agree": 14, "disagree": 0, "too_close_to_tell": 1}}, "PBE0-D3(BJ) against ωB97M-V": {"on_each_member's_sign": {"agree": 6, "disagree": 0}, "on_each_pair's_order": {"agree": 14, "disagree": 0, "too_close_to_tell": 1}, "mean_difference": 0.683, "mean_absolute_difference_as_percent_of_the_mean_size": 6.7, "mean_absolute_difference_in_changes_between_members_as_percent_of_their_mean_size": 7.6}, "r²SCAN-D4 against ωB97M-V": {"on_each_member's_sign": {"agree": 6, "disagree": 0}, "on_each_pair's_order": {"agree": 14, "disagree": 0, "too_close_to_tell": 1}, "mean_difference": -6.03, "mean_absolute_difference_as_percent_of_the_mean_size": 13.8, "mean_absolute_difference_in_changes_between_members_as_percent_of_their_mean_size": 8.5}, "LC-ωPBE-D3(BJ) against ωB97M-V": {"on_each_member's_sign": {"agree": 6, "disagree": 0}, "on_each_pair's_order": {"agree": 14, "disagree": 0, "too_close_to_tell": 1}, "mean_difference": 4.37, "mean_absolute_difference_as_percent_of_the_mean_size": 9.4, "mean_absolute_difference_in_changes_between_members_as_percent_of_their_mean_size": 7.3}, "ωB97M-V in C-PCM against ωB97M-V": {"on_each_member's_sign": {"agree": 6, "disagree": 0}, "on_each_pair's_order": {"agree": 14, "disagree": 0, "too_close_to_tell": 1}, "mean_difference": -5.15, "mean_absolute_difference_as_percent_of_the_mean_size": 14.5, "mean_absolute_difference_in_changes_between_members_as_percent_of_their_mean_size": 12.5}}}]}